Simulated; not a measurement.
{"material": "Pm-3m CsPbBr₃(100) on P6₃mc InN(11-20)", "family": "junctions of semiconductors and insulators", "design": {"substrate": "InN", "film": "CsPbBr3 Pm-3m", "fit": 1}, "method": "One abrupt interface between two stoichiometric slabs in vacuum, at 0 K, with the film strained to the substrate. Indices are on the axes of each space group's standard setting. Each crystal was relaxed beforehand in r²SCAN+rVV10 in VASP. The learned potential PET-MAD ranked its faces and endings, and with D3 chose the arrangement, and but for magnetic metals and some other magnets set the film's thinning and inner displacements and each slab's far face, which DFT holds as they are. r²SCAN+rVV10 in our DFT code (PAW, 480 eV, dipole correction) relaxed up to 6 Å on each side of the interface, and the same atoms of each slab alone, for up to three pairs of endings. The values are those of the pair with the highest work of separation less the cost of its two cuts, which is the potential's less what the bare slabs gain in DFT. Band edges are those of the unstrained bulk crystals in HSE06, plus any spin–orbit shift, lined up by the atoms' potentials in each slab's middle, and followed to the interface along any field there. The spin–orbit shifts of InN and CsPbBr₃ are HSE06's own, on that build. They're how far the whole zone's edges move, against the mean potential, when the coupling is turned on.", "check_against_measurements": {"summary": "The valence offsets were compared with published measurements on 103 pairs, whatever face was measured, and the conduction offsets on 40, many of them derived from measured gaps. They were 0.91 and 0.93 eV off (root mean square). Half of the valence offsets were within 0.38 eV, but 19 missed by over 1 eV, and the worst by 3.9 eV. Sorted afterwards, those with a face that is said to be made neutral by a partly filled plane, or with a warning of a field, did no better than predicting no change, and those with a gap of over 6 eV were about 1.2 eV off. The work and the dipole are unchecked. About a fifth of the library was added after this comparison: most of its magnets, ordered alloys and semimetals, every crystal of over 24 atoms, and those with Pr, Nd or a noble gas.", "properties": {"valence offset": {"bar": "missed, with a mean error in a change of 0.92 eV, against a bar of 0.35 and 1.76 for predicting no change", "least_change_taken_as_resolved": "0.95 eV"}, "conduction offset": {"bar": "missed, with a mean error in a change of 0.70 eV, against a bar of 0.35 and 1.42 for predicting no change", "least_change_taken_as_resolved": "0.95 eV"}}}, "warnings": ["Nothing tests how far the two crystals would react in time, or whether this interface could be grown. Other faces, endings or oxygen contents can give very different values."], "caution": "Some of these results are doubtful; see the notes after them.", "substrate": {"formula": "InN", "space_group": "P6_3mc", "lattice_lengths_A": [3.54, 3.54, 5.723], "face": "(11-20)", "cells_in_the_ending": 1, "outer_planes_before_relaxing": "In₂N₂, In₂N₂ at 1.8 Å", "on_the_relaxed_bare_face": "each element's outermost atom lies at a depth of 0.0 Å for N and 0.2 Å for In", "hse06_gap_eV": 0.68, "r2scan_rvv10_gap_without_spin_orbit_coupling_eV": 0.04, "spin_orbit_coupling_included": true, "bare_ionisation_energy_eV": 5.95, "bare_electron_affinity_eV": 5.27}, "film": {"formula": "CsPbBr3", "space_group": "Pm-3m", "lattice_lengths_A": [5.88, 5.88, 5.88], "face": "(100)", "cells_in_the_ending": 1, "outer_planes_before_relaxing": "PbBr₂, CsBr at 2.9 Å", "on_the_relaxed_bare_face": "each element's outermost atom lies at a depth of 0.0 Å for Pb, 0.3 Å for Br and 2.8 Å for Cs", "note": "The lattice lengths are the unstrained crystal's, and the bare levels the strained film's.", "hse06_gap_eV": 0.8, "r2scan_rvv10_gap_without_spin_orbit_coupling_eV": 1.89, "spin_orbit_coupling_included": true, "bare_ionisation_energy_eV": 4.91, "bare_electron_affinity_eV": 4.11}, "fit": "1 cell of CsPbBr₃(100) on 1 of InN(11-20), with [001] along [0001], in 35.1 Å² and 72 atoms; the film is strained by +4.3% and −2.7% in the plane and +0.1% along its normal", "values": {"valence_offset_eV": 0.89, "conduction_offset_eV": 1.01, "work_of_separation_J_per_m2": 1.0, "shortest_distance_across_A": 2.33, "interface_dipole_eV": -0.15, "alignment": "a broken gap (type III), with the lower conduction edge in InN and the higher valence edge in CsPbBr₃"}, "standard_errors": {"valence_offset_eV": 0.2, "conduction_offset_eV": 0.2, "interface_dipole_eV": 0.2}, "definitions": {"valence_offset_eV": "The film's valence edge less the substrate's.", "conduction_offset_eV": "The film's conduction edge less the substrate's.", "work_of_separation_J_per_m2": "The energy to part the interface into two relaxed slabs, with the film still strained.", "shortest_distance_across_A": "The shortest distance between an atom of the substrate and one of the film.", "interface_dipole_eV": "How far joining raises the film's levels against the substrate's, from where a common vacuum level puts them.", "standard_errors": "Rough allowances for tied endings, a field in a slab, charge in r²SCAN's bands or a semimetal's gap on the k-mesh. They aren't statistical, and leave out the method's own error."}, "search": ["the learned potential PET-MAD, with D3's dispersion, relaxed 32 placings of 2 pairs of endings, and has a work of separation of 0.96 J/m² for this one", "InN ends, before relaxing and in one cell of its face, in In₂N₂, In₂N₂ at 1.8 Å", "CsPbBr₃ ends, before relaxing and in one cell of its face, in PbBr₂, CsBr at 2.9 Å"], "other_endings": ["in the same DFT with CsPbBr₃ ending in CsBr, PbBr₂ at 2.9 Å, which ranks 0.54 J/m² behind: valence offset +0.01 eV, conduction offset +0.13 eV, dipole −1.44 eV and work of separation 0.45 J/m², with a bare ionisation energy of 4.49 eV for CsPbBr₃ and Br–In nearest across (its joined cell's furthest atom, of Cs, moved 0.67 Å; less sure, for a field in a slab)"], "bonding": "shortest distance across 2.33 Å (Pb–N, the film's atom first); contacts within 1.17 times their covalent radii and 0.7 Å of both atoms' shortest: Pb–N 2.8 per nm² at 2.33 Å, Br–In 5.7 per nm² at 2.76–2.78 Å", "structure": {"cell_A": [[5.723, 0.0, 0.0], [0.0, 6.132, 0.0], [0.0, 0.0, 57.6]], "symbols": "In In N N In In N N In In N N In In N N In In N N In In N N In In N N In In N N In In N N In In N N In In N N In In N N In In N N Cs Br Pb Br Br Cs Br Pb Br Br Cs Br Pb Br Br Cs Br Pb Br Br", "substrate_atoms": 52, "positions_from_the_learned_potential_A": [[5.6, 3.88, 6.84], [2.74, 2.25, 6.83], [3.57, 4.13, 6.59], [0.71, 2.0, 6.58], [0.01, 0.99, 8.34], [2.87, 5.14, 8.34], [3.57, 1.03, 8.38], [0.71, 5.1, 8.38], [0.0, 4.08, 10.18], [2.87, 2.05, 10.18], [3.56, 4.1, 10.14], [0.7, 2.03, 10.14], [0.01, 1.02, 11.92], [2.87, 5.11, 11.92], [3.57, 1.02, 11.92], [0.7, 5.11, 11.92], [0.01, 4.09, 13.69], [2.87, 2.04, 13.69], [3.57, 4.09, 13.69], [0.7, 2.04, 13.69], [0.01, 1.02, 15.46], [2.87, 5.11, 15.46], [3.57, 1.02, 15.46], [0.7, 5.11, 15.46], [0.01, 4.09, 17.23], [2.87, 2.04, 17.23], [3.57, 4.09, 17.23], [0.7, 2.04, 17.23], [0.01, 1.02, 19.0], [2.87, 5.11, 19.0], [3.57, 1.02, 19.0], [0.7, 5.11, 19.0], [0.01, 4.09, 20.77], [2.87, 2.04, 20.77], [3.57, 4.09, 20.77], [0.7, 2.04, 20.77], [0.01, 1.02, 22.54], [2.87, 5.11, 22.54], [3.57, 1.02, 22.54], [0.7, 5.11, 22.54], [0.01, 4.08, 24.28], [2.86, 2.05, 24.29], [3.56, 4.1, 24.33], [0.7, 2.04, 24.3], [0.01, 1.04, 26.1], [2.86, 5.14, 26.09], [3.57, 1.03, 26.09], [0.7, 5.14, 26.04], [5.69, 3.96, 27.65], [2.76, 2.13, 27.72], [3.56, 4.12, 27.86], [0.7, 2.05, 27.82], [0.56, 1.46, 50.36], [3.4, 4.52, 51.02], [3.42, 4.54, 48.13], [3.42, 1.46, 47.95], [0.56, 4.51, 47.92], [0.57, 1.46, 45.05], [3.43, 4.53, 45.05], [3.43, 4.53, 42.11], [3.43, 1.46, 42.11], [0.57, 4.53, 42.11], [0.57, 1.46, 39.17], [3.43, 4.53, 39.17], [3.43, 4.53, 36.23], [3.43, 1.46, 36.23], [0.57, 4.53, 36.23], [0.57, 1.64, 33.5], [3.44, 4.33, 33.32], [3.33, 4.65, 30.1], [3.42, 1.6, 30.38], [0.5, 5.3, 30.02]], "relaxed_positions_A": [[5.6, 3.88, 6.84], [2.74, 2.25, 6.83], [3.57, 4.13, 6.59], [0.71, 2.0, 6.58], [0.01, 0.99, 8.34], [2.87, 5.14, 8.34], [3.57, 1.03, 8.38], [0.71, 5.1, 8.38], [0.0, 4.08, 10.18], [2.87, 2.05, 10.18], [3.56, 4.1, 10.14], [0.7, 2.03, 10.14], [0.01, 1.02, 11.92], [2.87, 5.11, 11.92], [3.57, 1.02, 11.92], [0.7, 5.11, 11.92], [0.01, 4.09, 13.69], [2.87, 2.04, 13.69], [3.57, 4.09, 13.69], [0.7, 2.04, 13.69], [0.01, 1.02, 15.46], [2.87, 5.11, 15.46], [3.57, 1.02, 15.46], [0.7, 5.11, 15.46], [0.01, 4.09, 17.23], [2.87, 2.04, 17.23], [3.57, 4.09, 17.23], [0.7, 2.04, 17.23], [0.01, 1.02, 19.0], [2.87, 5.11, 19.0], [3.57, 1.02, 19.0], [0.7, 5.11, 19.0], [0.01, 4.09, 20.77], [2.87, 2.04, 20.77], [3.57, 4.09, 20.77], [0.7, 2.04, 20.77], [0.01, 1.02, 22.54], [2.87, 5.11, 22.54], [3.57, 1.02, 22.54], [0.7, 5.11, 22.54], [0.01, 4.08, 24.29], [2.86, 2.05, 24.3], [3.56, 4.1, 24.33], [0.7, 2.04, 24.29], [0.01, 1.03, 26.1], [2.86, 5.14, 26.09], [3.57, 1.03, 26.09], [0.7, 5.13, 26.05], [5.69, 3.97, 27.67], [2.77, 2.12, 27.74], [3.57, 4.12, 27.86], [0.7, 2.05, 27.82], [0.59, 1.44, 50.34], [3.42, 4.5, 51.0], [3.44, 4.52, 48.11], [3.44, 1.44, 47.93], [0.58, 4.49, 47.9], [0.59, 1.44, 45.04], [3.45, 4.51, 45.04], [3.45, 4.51, 42.1], [3.45, 1.44, 42.1], [0.59, 4.51, 42.1], [0.59, 1.44, 39.15], [3.45, 4.51, 39.15], [3.45, 4.51, 36.21], [3.45, 1.44, 36.21], [0.59, 4.51, 36.21], [0.59, 1.62, 33.55], [3.47, 4.36, 33.3], [3.33, 4.65, 30.12], [3.42, 1.6, 30.39], [0.5, 5.32, 30.02]], "largest_force_eV_per_A": 0.026}, "notes_on_the_results": {"warnings": ["r²SCAN all but closes InN's gap, so its edges are less sure.", "Alone, the slab of CsPbBr₃ carries a field, by which its bare levels were moved 0.16 eV.", "In r²SCAN's narrower gaps the two crystals' bands overlap, so charge that passes between them may make the offsets too small.", "The comparison with measurements had no search of the whole zone, and took every spin–orbit shift from r²SCAN, so it doesn't test how the edges of InN and CsPbBr₃ are found here."]}, "run_times": ["structure search with the learned potential PET-MAD and D3 (72 atoms): 149 s on 16 vCPUs (AMD EPYC).", "r²SCAN+rVV10 potentials and edges of a bulk crystal in our DFT code, 2 runs (4 to 5 atoms): 4 s each on 16 vCPUs (AMD EPYC).", "HSE06 band edges of a bulk crystal in our DFT code, 2 runs (4 to 5 atoms): 6 to 9 s each on 16 vCPUs (AMD EPYC).", "r²SCAN+rVV10 relaxation of a slab in our DFT code, 5 runs (20 to 72 atoms): 38 to 142 s each on 16 vCPUs (AMD EPYC, Intel Xeon).", "r²SCAN+rVV10 single point of a slab in our DFT code, 5 runs (20 to 72 atoms): 8 to 195 s each on 16 vCPUs (AMD EPYC, Intel Xeon).", "HSE06 band edges of InN, at listed points and over the zone, in our DFT code (4 atoms): 10 s on 16 vCPUs (AMD EPYC).", "HSE06 band edges of InN over the zone, without and with spin–orbit coupling, each started from r²SCAN, in our DFT code (4 atoms): 100 s on 16 vCPUs (Intel Xeon).", "HSE06 band edges of CsPbBr₃, at listed points and over the zone, in our DFT code (5 atoms): 12 s on 16 vCPUs (Intel Xeon).", "HSE06 band edges of CsPbBr₃ over the zone, without and with spin–orbit coupling, each started from r²SCAN, in our DFT code (5 atoms): 129 s on 16 vCPUs (Intel Xeon)."]}